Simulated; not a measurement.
{"film": "amorphous In–Ga–Zn oxide (In:Ga:Zn = 3:2:1)", "defect": "an oxygen vacancy", "series": "Oxygen vacancies in amorphous In–Ga–Zn oxide (In:Ga:Zn = 3:2:1), from site to site", "method": "Plane-wave PAW DFT in our DFT code, at the one k-point (¼, ¼, ¼) and at the film's own fixed lattice. r²SCAN found the structures, with the middle of a smooth cutoff at 330 eV in the searches and then at 540 eV. HSE06, DD-PBE0 and HISS are single points at those structures, at 510 eV. DD-PBE0 has 1/ε∞ = 0.267 of exact exchange, by the film's calculated ε∞, and HISS is a double range-separated hybrid. An even number of electrons was relaxed without spin, and then tested for a lower magnetic state in r²SCAN, but in the hybrids only at saddles with a narrow gap. \"HSE06, relaxed\" is no single point, but has each structure converged again in HSE06. At each charge DFT relaxed starting structures about the site, and for a full shell that stayed there a learned potential proposed more. The lowest form at the site was taken, which needn't be the lowest in the cell. Where hops were searched, it then settled, step by step, into any lower minimum that it reaches with its electrons kept, either over less than 0.2 eV or, if that minimum is no hop away, by a way no higher than its lowest hop. Values are for the settled form unless they say otherwise. A vacancy lies at that O site of the perfect film which is left over when all O are matched to those by the least movement, so it can move while trapped electrons stay on some of the same metals. An ionised one often settles at another site, and its main level then includes that move. Annealing, which wasn't done, would let an ionised one find lower sites and the glass close up further about it, and so raise its levels. A hop moves an O or H by over 1.5 Å to another site, or changes what an H is bonded to. It keeps any trapped electrons at every minimum and saddle on its way, and in r²SCAN has a barrier back of at least 0.15 eV. Its barrier is r²SCAN's highest saddle over the start, with no zero-point energy or correction for images. Where it has several, those within 0.1 eV of that one were tested too, and some lower ones, as where its prefactor is large. Its rate adds the waiting time over any of them that lengthens the wait by a quarter or more in some method. An untested one may still be the slowest. A rate is along that one way, and counts no time in any minimum but the start. A hop's end may fall further. A single hop may be undone, so these aren't the activation energies of diffusion. Climbing-image nudged elastic bands (NEBs) ran towards the likeliest neighbouring minima. A saddle was sought at each hump, and any that converged was relaxed down both sides, until saddles, or NEBs with no hump, joined the two ends, or a few rounds had run. The lowest hops found are given, with each sort of end in turn. Rates are from harmonic transition-state theory with quantum modes and no thermal expansion, times Skodje and Truhlar's tunnelling factor for a parabolic barrier. A prefactor is one saddle's rate divided by exp(−barrier/kT), so it includes the zero-point energy, which the barrier leaves out. Every method's rate has r²SCAN's prefactor, in which any other mode within 15 cm⁻¹ of zero counts as 15. The modes are the whole cell's, at the lower cutoff. Structures and charges are r²SCAN's. In, Ga and Zn count as bonded to O within 2.65, 2.35 and 2.5 Å, and to H within 2.45, 2.2 and 2.25. A bond to O is broken or made if it passes that by 0.15 Å on both sides. Coordinates are in Å from the O, the vacant site, the H or the middle of two H.", "film's_making": "The film is modelled by 8 cubic, periodic and stoichiometric cells of 174 atoms, with no surface and no hydrogen of their own. A learned potential cooled each from a melt, at 10 K/ps from 1,900 to 700 K, at no pressure. r²SCAN relaxed the cells to zero pressure, though a cube keeps a shear stress of about 1 GPa, and aged them: it put a vacancy (neutral, and +2) or a proton at each O, or a hydride beside each metal atom, relaxed, undid that and relaxed again, and kept any form that was over 0.04 eV lower with no O–O or metal–metal bond. A wider search can still find lower ones. A sputtered or ALD film isn't made so, and its structure may differ.", "known_errors": "At 34 sites r²SCAN's search was repeated with twice the effort and another seed. Of their 50 lowest barriers, 37 stayed within 0.05 eV. The rest moved by a median of 24%, and three several-fold, mostly as the defect began in another form. At the full cutoff and with opposite finite differences, 12 hops' r²SCAN prefactors moved by 0.08 of a decade (root mean square; 20%), but the harmonic approximation itself wasn't tested. Converged again in cells eight times as large, in r²SCAN at the lower cutoff, 61 barriers moved by 0.10 eV (root mean square; 12% of their mean), and most where the defect rearranges the film widely. Nine more had saddles whose filled level lay over r²SCAN's conduction edge or within 0.3 eV of it, and at least four of those ionised. Even with their electrons kept at the defect, the nine fell by 25% on average (17% in HSE06 at those structures), and two by over 75%. At the same structures, 31 r²SCAN barriers differed in VASP by 0.05 eV (root mean square; 6%). Against the RPA at the same structures, 36 barriers of defects with H were on average 12% lower in r²SCAN, and 7 to 8% in HSE06 and DD-PBE0, while HISS's scattered by 12%. For 24 of bare vacancies, the root mean square difference was 5% in HSE06 and DD-PBE0, 10% in r²SCAN and 14% in HISS. ", "lab_check": "We found no measured barrier or rate that is known to be this defect's, so these values are unchecked. Models of films' anneals and transistors' drift that were built on like calculations have missed their tests against measurements.", "cell": {"atoms": "In36 Ga24 Zn12 O102", "side_Å": 13.08, "film's_density_g/cm³": 6.15}, "site": "cell 8, site 107 (InGaZn2), an O that was chosen at random, apart from its cell's others", "charges": [{"charge": "+2", "start": {"vacant_O_site_in_the_perfect_film": {"its_metals_(and_how_many_O_each_has)": "Ga at 1.87 Å (5 O), Zn at 2.04 Å (4 O), Zn at 2.09 Å (5 O), In at 2.10 Å (5 O)", "Bader_charge_e": -1.3, "electron's_potential_energy_over_the_mean_at_O_eV": -0.27}}, "search": "11 relaxations at neighbouring places, 24 NEBs and 29 saddles", "hops": [{"hop": "the vacancy moves", "saddles_on_the_way": 2, "film's_change": {"furthest_move": "O by 2.56 Å", "move_over_0.5_Å": "6 O, 1 In, 1 Ga and 1 Zn", "bonds_broken": "5 In–O, 2 Ga–O and 1 Zn–O", "bonds_made": "4 In–O, 1 Ga–O and 2 Zn–O"}, "saddle": {"its_unstable_mode_moves_most": "O", "moving_O's_metals": "In at 2.08 Å (6 O), In at 2.13 Å (5 O), In at 2.28 Å (6 O)", "atoms_within_3.5_Å_of_the_moving_O_xyz": "O 0.00 0.00 0.00; In -2.01 -0.41 -0.29; In 2.05 -0.55 0.14; In 0.23 1.27 -1.88; Ga -0.37 0.61 2.37; O 1.51 0.95 2.03; O 2.23 1.22 -1.13; O -1.94 1.49 -1.46; O -2.24 0.32 1.79; O 0.06 2.89 -0.39; O -1.84 -2.54 0.00; In 1.78 2.67 0.73; O 2.15 -2.38 -0.83", "imaginary_wavenumber_cm⁻¹": 111}, "end": {"metals_about_the_emptied_site": "In3Ga"}, "end_over_the_start_eV": {"r²SCAN": -0.72, "HSE06": -0.79, "DD-PBE0": -0.8, "HISS": -0.92, "HSE06, relaxed": -0.79}, "barrier_eV": {"r²SCAN": 0.68, "HSE06": 0.72, "DD-PBE0": 0.72, "HISS": 0.74, "HSE06, relaxed": 0.72}, "barrier's_range_across_methods": {"eV": 0.06, "percent_of_their_mean": 8}, "zero-point_change_eV": -0.02, "other_saddles_that_slow_it": [{"over_r²SCAN's_highest_eV": {"r²SCAN": -0.06, "HSE06": -0.11, "DD-PBE0": -0.12, "HISS": -0.17}, "imaginary_wavenumber_cm⁻¹": 70, "zero-point_change_eV": 0.0, "prefactor_THz": {"100 °C": 13.0, "250 °C": 15.0, "400 °C": 16.0}}], "rates": {"100 °C": {"prefactor_THz": 43.0, "log10_of_the_rate_per_second": {"r²SCAN": 4.3, "HSE06": 3.9, "DD-PBE0": 3.8, "HISS": 3.6, "HSE06, relaxed": 3.9}, "range_in_decades": 0.6}, "250 °C": {"prefactor_THz": 46.0, "log10_of_the_rate_per_second": {"r²SCAN": 6.9, "HSE06": 6.6, "DD-PBE0": 6.6, "HISS": 6.5, "HSE06, relaxed": 6.7}, "range_in_decades": 0.4}, "400 °C": {"prefactor_THz": 47.0, "log10_of_the_rate_per_second": {"r²SCAN": 8.3, "HSE06": 8.1, "DD-PBE0": 8.1, "HISS": 8.1, "HSE06, relaxed": 8.2}, "range_in_decades": 0.2}}, "notes": ["Its rates count the other saddle given too, while the barrier and the prefactor beside them are those of r²SCAN's highest alone. A height over it is from single points at both saddles, as the search left them, with spin tested only at a narrow gap. Relaxed HSE06 takes HSE06's."]}, {"hop": "the vacancy moves", "saddles_on_the_way": 2, "film's_change": {"furthest_move": "O by 3.15 Å", "move_over_0.5_Å": "1 O, 2 Ga, 1 In and 1 Zn", "bonds_broken": "1 In–O and 3 Ga–O", "bonds_made": "3 In–O, 2 Ga–O and 1 Zn–O"}, "saddle": {"its_unstable_mode_moves_most": "O", "moving_O's_metals": "Zn at 1.87 Å (3 O), In at 1.99 Å (5 O)", "atoms_within_3.5_Å_of_the_moving_O_xyz": "O 0.00 0.00 0.00; Zn 0.58 -1.06 1.42; In 0.46 1.61 -1.07; O -0.55 -2.56 0.98; O -1.58 1.44 -1.85; Ga -2.78 0.76 -0.65; O 1.59 2.50 0.74; O 0.23 -1.54 -2.64; O -2.77 -1.01 -1.06; In 0.10 -2.98 -1.05; O 1.91 -0.23 2.52; O 1.64 0.77 -2.69; O 2.18 -2.33 -0.96; Zn 2.90 1.04 1.37; Ga 2.18 -1.06 -2.39; In -1.61 -0.43 -3.01", "imaginary_wavenumber_cm⁻¹": 104}, "end": {"metals_about_the_emptied_site": "InGaZn"}, "end_over_the_start_eV": {"r²SCAN": -0.07, "HSE06": -0.08, "DD-PBE0": -0.09, "HISS": -0.14, "HSE06, relaxed": -0.08}, "barrier_eV": {"r²SCAN": 1.1, "HSE06": 1.19, "DD-PBE0": 1.21, "HISS": 1.34, "HSE06, relaxed": 1.19}, "barrier's_range_across_methods": {"eV": 0.24, "percent_of_their_mean": 20}, "zero-point_change_eV": -0.04, "rates": {"100 °C": {"prefactor_THz": 36.0, "log10_of_the_rate_per_second": {"r²SCAN": -1.3, "HSE06": -2.6, "DD-PBE0": -2.7, "HISS": -4.5, "HSE06, relaxed": -2.5}, "range_in_decades": 3.2}, "250 °C": {"prefactor_THz": 34.0, "log10_of_the_rate_per_second": {"r²SCAN": 2.9, "HSE06": 2.0, "DD-PBE0": 1.9, "HISS": 0.6, "HSE06, relaxed": 2.0}, "range_in_decades": 2.3}, "400 °C": {"prefactor_THz": 32.0, "log10_of_the_rate_per_second": {"r²SCAN": 5.2, "HSE06": 4.6, "DD-PBE0": 4.5, "HISS": 3.5, "HSE06, relaxed": 4.6}, "range_in_decades": 1.8}}}, {"hop": "the vacancy moves", "saddles_on_the_way": 3, "film's_change": {"furthest_move": "O by 2.96 Å", "move_over_0.5_Å": "4 O, 2 In, 3 Ga and 1 Zn", "bonds_broken": "6 In–O, 3 Ga–O and 1 Zn–O", "bonds_made": "5 In–O, 3 Ga–O and 1 Zn–O"}, "saddle": {"its_unstable_mode_moves_most": "Ga", "moving_O's_metals": "Ga at 1.89 Å (5 O), Zn at 1.90 Å (4 O)", "atoms_within_3.5_Å_of_the_moving_O_xyz": "O 0.00 0.00 0.00; Ga -1.11 -0.78 -1.31; Zn -0.54 0.90 1.58; Ga 1.78 -1.28 -0.90; O 0.59 -0.83 -2.34; O -1.22 -2.52 -0.49; O -1.71 0.88 -2.24; O 1.53 -2.79 0.18; O -1.53 -0.29 2.83; O -2.03 2.38 1.06; In -2.88 1.78 -0.76", "imaginary_wavenumber_cm⁻¹": 114}, "end": {"metals_about_the_emptied_site": "Ga2Zn"}, "end_over_the_start_eV": {"r²SCAN": -0.42, "HSE06": -0.63, "DD-PBE0": -0.66, "HISS": -0.85, "HSE06, relaxed": -0.63}, "barrier_eV": {"r²SCAN": 1.31, "HSE06": 1.25, "DD-PBE0": 1.25, "HISS": 1.33, "HSE06, relaxed": 1.24}, "barrier's_range_across_methods": {"eV": 0.08, "percent_of_their_mean": 6}, "zero-point_change_eV": 0.01, "other_saddles_that_slow_it": [{"over_r²SCAN's_highest_eV": {"r²SCAN": -0.04, "HSE06": -0.02, "DD-PBE0": -0.02, "HISS": -0.01}, "imaginary_wavenumber_cm⁻¹": 78, "zero-point_change_eV": 0.0, "prefactor_THz": {"100 °C": 5.4, "250 °C": 5.8, "400 °C": 6.0}}], "rates": {"100 °C": {"prefactor_THz": 4.4, "log10_of_the_rate_per_second": {"r²SCAN": -5.1, "HSE06": -4.3, "DD-PBE0": -4.5, "HISS": -5.5, "HSE06, relaxed": -4.3}, "range_in_decades": 1.2}, "250 °C": {"prefactor_THz": 4.9, "log10_of_the_rate_per_second": {"r²SCAN": 0.0, "HSE06": 0.5, "DD-PBE0": 0.4, "HISS": -0.3, "HSE06, relaxed": 0.5}, "range_in_decades": 0.9}, "400 °C": {"prefactor_THz": 5.1, "log10_of_the_rate_per_second": {"r²SCAN": 2.8, "HSE06": 3.2, "DD-PBE0": 3.1, "HISS": 2.5, "HSE06, relaxed": 3.2}, "range_in_decades": 0.7}}, "notes": ["Its rates count the other saddle given too, while the barrier and the prefactor beside them are those of r²SCAN's highest alone. A height over it is from single points at both saddles, as the search left them, with spin tested only at a narrow gap. Relaxed HSE06 takes HSE06's."]}]}, {"charge": "0", "start": {"vacant_O_site_in_the_perfect_film": {"its_metals_(and_how_many_O_each_has)": "Ga at 1.87 Å (5 O), Zn at 2.04 Å (4 O), Zn at 2.09 Å (5 O), In at 2.10 Å (5 O)", "Bader_charge_e": -1.3, "electron's_potential_energy_over_the_mean_at_O_eV": -0.27}, "trapped_electrons": {"of_the_highest_filled_level": "In with 4 O has 23% (and gains 0.74 e), Zn with 3 O has 12% (and gains 0.24 e)", "closest_of_those_metals": "In–Zn at 2.97 Å, against 3.53 in the perfect film"}}, "search": "12 relaxations at neighbouring places, 19 NEBs and 18 saddles", "ionising": "It can give electrons to the conduction band. In r²SCAN the lowest such way found has its top 0.07 eV over the start. That is only an upper bound, and has no rate, since the band lies well over its true edge at this k-point. That way is lower than any hop that was found at this charge, so in r²SCAN it would probably ionise first.", "hops": [{"hop": "the vacancy moves", "saddles_on_the_way": 2, "film's_change": {"furthest_move": "O by 3.21 Å", "move_over_0.5_Å": "3 O, 2 In and 1 Ga", "bonds_broken": "5 In–O and 1 Ga–O", "bonds_made": "5 In–O and 2 Zn–O"}, "saddle": {"its_unstable_mode_moves_most": "O", "moving_O's_metals": "Ga at 1.97 Å (4 O), In at 2.19 Å (5 O), In at 2.23 Å (6 O), In at 2.63 Å (5 O)", "atoms_within_3.5_Å_of_the_moving_O_xyz": "O 0.00 0.00 0.00; Ga 1.87 -0.13 -0.61; In -0.04 -2.09 0.66; In -1.86 0.72 -1.00; O 1.62 1.76 -1.08; In 0.39 2.55 0.49; O 2.06 -1.47 0.76; O -1.66 2.36 0.44; O -2.92 -0.02 0.86; O -1.65 -0.84 -2.46; In 0.41 -1.01 -2.88; O -0.64 -1.77 2.68; Zn 0.33 -0.26 3.29; Ga -2.41 1.41 1.92; O -1.93 -2.80 0.48; O -0.97 2.32 -2.44", "imaginary_wavenumber_cm⁻¹": 155}, "end": {"trapped_electrons": {"of_the_highest_filled_level": "In with 4 O has 17% (and gains 0.51 e), In with 5 O has 15% (and gains 0.48 e)", "closest_of_those_metals": "In–In at 3.08 Å, against 3.61 in the perfect film"}, "metals_about_the_emptied_site": "In3Ga"}, "end_over_the_start_eV": {"r²SCAN": 0.15, "HSE06": 0.05, "DD-PBE0": 0.05, "HISS": 0.02, "HSE06, relaxed": 0.04}, "barrier_eV": {"r²SCAN": 1.49, "HSE06": 1.67, "DD-PBE0": 1.75, "HISS": 2.06, "HSE06, relaxed": 1.66}, "barrier's_range_across_methods": {"eV": 0.57, "percent_of_their_mean": 33}, "zero-point_change_eV": -0.04, "rates": {"100 °C": {"prefactor_THz": 49.0, "log10_of_the_rate_per_second": {"DD-PBE0": -10.0, "HISS": -14.1}, "range_in_decades": 4.1}, "250 °C": {"prefactor_THz": 42.0, "log10_of_the_rate_per_second": {"DD-PBE0": -3.3, "HISS": -6.2}, "range_in_decades": 2.9}, "400 °C": {"prefactor_THz": 40.0, "log10_of_the_rate_per_second": {"DD-PBE0": 0.5, "HISS": -1.8}, "range_in_decades": 2.3}}, "notes": ["At the saddle, in r²SCAN, HSE06 and relaxed HSE06, the highest filled level lies over the conduction edge or within 0.3 eV of it, so in a larger cell the band may take its electrons."]}]}], "note_on_the_runs": "A run of rough relaxations has up to four, with the time of all and the steps of the longest.", "run_times": ["rough r²SCAN relaxations of a search, in our DFT code, 6 runs (173 atoms): 392 to 914 s each on 4 vCPUs (AMD EPYC, Intel Xeon).", "rough r²SCAN bands, with their saddles and descents, in our DFT code, 43 runs (173 atoms): 315 to 6,597 s each on 4 vCPUs (AMD EPYC, Intel Xeon).", "r²SCAN saddle search and single point, in our DFT code, 4 runs (173 atoms): 194 to 357 s each on 8 vCPUs (AMD EPYC).", "single points in HSE06, DD-PBE0, HISS, with the search for lower states, in our DFT code, 8 runs (173 atoms): 42 to 143 s each on one H100.", "HSE06 saddle search and single point, in our DFT code, 4 runs (173 atoms): 31 to 41 s each on one H100.", "r²SCAN relaxation and single point, in our DFT code, 5 runs (173 atoms): 164 to 512 s each on 8 vCPUs (AMD EPYC, Intel Xeon).", "HSE06 relaxation and single point, in our DFT code, 4 runs (173 atoms): 24 to 30 s each on one H100.", "the whole cell's rough r²SCAN force constants, by finite differences, in our DFT code, 9 runs (173 atoms): 195 to 226 s each on one H100.", "single points in r²SCAN, HSE06, DD-PBE0, HISS, with the search for lower states, in our DFT code, 5 runs (173 atoms): 41 to 60 s each on one H100."]}